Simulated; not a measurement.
{"property": "segregation of a dopant, solute or vacancy to a planar fault", "host": "Nb", "host_structure": "bcc", "fault": "coherent twin boundary on (1 1 2)", "guest": "In on a site of Nb", "series": ["Guests on sites of Nb at the coherent twin boundary on (1 1 2) in bcc Nb"], "definition": "A segregation energy is that of the cell with the guest at a site, less that with it at the reference, 8.8 Å from the fault's middle. A negative one means that the fault binds the guest. The crystal is mirrored across the boundary. As the clean fault relaxed, its two sides moved 0.5 Å sideways from the ideal structure's.", "method": "r²SCAN, with plane waves and PAW, in a fixed periodic cell of 156 sites, in which the faults lie 18 Å apart and the guest 9.3 Å from its images. The learned potential PET-MAD, which knows no charge, relaxed 15 starts, with the guest or its neighbours pushed off each site. r²SCAN relaxed every atom, from each ideal site, keeping each start's symmetry, with each grain's centre held sideways. The plane waves faded out smoothly about a cutoff of 360 eV, with Gaussian smearing of 0.2 eV, and energies are taken to zero width. It was relaxed on 4×4×1 k-points, and its energy is on 7×6×2 (generalised). The DFT code's search for lower electronic states ran on each final structure, on the coarser mesh, and included magnetic ones. PBEsol and RPBE repeated the main sites as single points on r²SCAN's structures, at 300 and 300 eV. The structures were scaled by 0.991 for PBEsol and 1.008 for RPBE, which brings the pure host to that functional's own volume. There is no spin–orbit coupling, and no vibration or temperature. Neighbours are listed out to 3.49 Å, or to 1.22 times the nearest one's distance if that is more.", "known_errors": "These segregation energies haven't been checked against measurements. Wider or longer cells, or denser k-meshes, moved the energies of ten substitutional solutes in nonmagnetic elemental metals by 0.005 eV (5%) on average, and at most by 0.02. Larger cells weren't tried in compounds. A search with three times the starts and no symmetry changed one of 13 cases drawn at random, none of them an interstitial, by over 0.01 eV. That was Ni in TiN, by 0.06, which can leave its site in several directions. A metal's expansion is an estimate, corrected by the finer mesh's stress and a guessed stiffness, and can differ by 0.05 Å from its relaxed structure's.", "doubts": ["Some of these results are doubtful; see the notes after them."], "segregation_energy_on_the_site_nearest_the_fault's_middle_eV": {"r2SCAN": -0.029, "PBEsol": -0.055, "RPBE": -0.05}, "agreement": "The methods agree on the sign. They span 0.026, or 58% of their mean size.", "sites": [{"height_ang": -0.68, "segregation_energy_eV": {"r2SCAN": -0.029, "PBEsol": -0.055, "RPBE": -0.05}, "r2SCAN": {"without_the_guest": {"neighbours_ang": "1 Nb at 2.805, 2 Nb at 2.842, 2 Nb at 2.861, 1 Nb at 2.908, 4 Nb at 3.060, 1 Nb at 3.242, 2 Nb at 3.380", "bader_charge_e": 0.01}, "neighbours_ang": "1 Nb at 2.904, 2 Nb at 2.909, 1 Nb at 2.931, 1 Nb at 2.944, 1 Nb at 2.972, 2 Nb at 3.062, 2 Nb at 3.089, 1 Nb at 3.205, 2 Nb at 3.341", "move_off_the_site_ang": 0.05, "bader_charge_e": -0.73, "segregation_on_the_coarser_mesh_eV": -0.007}}, {"height_ang": -2.06, "segregation_energy_eV": {"r2SCAN": 0.161, "PBEsol": 0.141, "RPBE": 0.122}, "r2SCAN": {"without_the_guest": {"neighbours_ang": "1 Nb at 2.805, 1 Nb at 2.829, 4 Nb at 2.844, 2 Nb at 2.861, 1 Nb at 3.287, 2 Nb at 3.299, 2 Nb at 3.380", "bader_charge_e": -0.03}, "neighbours_ang": "3 Nb at 2.904, 1 Nb at 2.917, 1 Nb at 2.925, 1 Nb at 2.930, 2 Nb at 2.939, 1 Nb at 3.196, 2 Nb at 3.265, 2 Nb at 3.380", "move_off_the_site_ang": 0.09, "bader_charge_e": -0.75, "segregation_on_the_coarser_mesh_eV": 0.156}}, {"height_ang": -3.38, "segregation_energy_eV": {"r2SCAN": 0.126}, "r2SCAN": {"without_the_guest": {"neighbours_ang": "2 Nb at 2.846, 1 Nb at 2.851, 2 Nb at 2.861, 2 Nb at 2.866, 1 Nb at 2.908, 1 Nb at 3.242, 2 Nb at 3.289, 2 Nb at 3.299, 1 Nb at 3.320", "bader_charge_e": 0.02}, "neighbours_ang": "3 Nb at 2.929, 3 Nb at 2.948, 1 Nb at 2.956, 1 Nb at 2.991, 1 Nb at 3.227, 2 Nb at 3.247, 2 Nb at 3.289, 1 Nb at 3.311", "move_off_the_site_ang": 0.03, "bader_charge_e": -0.73, "segregation_on_the_coarser_mesh_eV": 0.131}}, {"height_ang": -7.44, "segregation_energy_eV": {"r2SCAN": -0.043}, "r2SCAN": {"without_the_guest": {"neighbours_ang": "5 Nb at 2.859, 3 Nb at 2.866, 1 Nb at 3.295, 4 Nb at 3.304, 1 Nb at 3.319", "bader_charge_e": 0.0}, "neighbours_ang": "7 Nb at 2.947, 1 Nb at 2.951, 2 Nb at 3.281, 3 Nb at 3.289, 1 Nb at 3.306", "move_off_the_site_ang": 0.0, "bader_charge_e": -0.75, "segregation_on_the_coarser_mesh_eV": -0.055}}, {"height_ang": -8.78, "role": "the reference", "stands_at_eV": 0.0, "r2SCAN": {"without_the_guest": {"neighbours_ang": "8 Nb at 2.861, 6 Nb at 3.305", "bader_charge_e": 0.0}, "neighbours_ang": "8 Nb at 2.947, 6 Nb at 3.287", "move_off_the_site_ang": 0.0, "bader_charge_e": -0.75}}], "relaxation_volume_at_the_reference_from_the_cell's_pressure_r2SCAN_ang3": 2.9, "clean_fault_r2SCAN": {"energy_mJ_per_m2": 239, "expansion_along_the_normal_ang": 0.03, "volume_for_each_site_ang3": 18.06}, "perfect_crystal_r2SCAN": {"space_group": "Im-3m (229)", "unstrained_cell_to_which_the_indices_refer": {"a_ang": 3.304, "b_ang": 3.304, "c_ang": 3.304, "alpha": 90.0, "beta": 90.0, "gamma": 90.0}, "bulk_modulus_at_fixed_shape_and_sites_GPa": 174}, "structures_r2SCAN": {"about": "The atoms are those nearest the guest, in Å from it, with z along the fault's normal.", "cell_ang": [[0.0, -9.344, 0.0], [8.583, 4.672, 0.0], [0.0, 0.0, 35.13]], "at_a_height_of_-0.68_ang": ["In 0.000 0.000 0.000", "Nb -0.568 0.000 2.848", "Nb 0.900 -2.393 -1.387", "Nb 0.900 2.393 -1.387", "Nb -2.931 0.000 0.038", "Nb -1.076 0.000 -2.741", "Nb 2.971 0.000 0.084", "Nb -1.414 2.310 1.429", "Nb -1.414 -2.310 1.429", "Nb 1.487 -2.316 1.402", "Nb 1.487 2.316 1.402", "Nb 1.820 0.000 -2.637", "Nb -1.980 2.335 -1.338", "Nb -1.980 -2.335 -1.338", "Nb 2.334 0.000 2.831", "Nb -3.431 0.000 2.811", "Nb 3.741 -2.337 -1.325", "Nb 3.741 2.337 -1.325", "Nb -0.080 -2.342 -4.025", "Nb -0.080 2.342 -4.025", "Nb 0.052 4.672 0.047", "Nb -3.898 0.000 -2.676", "Nb 0.377 -2.325 4.122", "Nb 0.377 2.325 4.122", "Nb -4.255 2.331 1.424", "Nb -4.255 -2.331 1.424"], "at_the_reference": ["In 0.000 0.000 0.000", "Nb 0.978 -2.404 -1.393", "Nb -0.978 2.404 1.393", "Nb 0.978 2.404 -1.393", "Nb -0.978 -2.404 1.393", "Nb 0.975 0.000 2.782", "Nb -0.975 0.000 -2.782", "Nb 2.949 0.000 -0.002", "Nb -2.949 0.000 0.002", "Nb 1.902 -2.320 1.342", "Nb -1.902 2.320 -1.342", "Nb 1.902 2.320 1.342", "Nb -1.902 -2.320 -1.342", "Nb 1.897 0.000 -2.685", "Nb -1.897 0.000 2.685", "Nb 0.000 4.672 0.000", "Nb 3.815 0.000 2.707", "Nb -3.815 0.000 -2.707", "Nb -3.829 2.339 1.345", "Nb 3.829 -2.339 -1.345", "Nb -3.829 -2.339 1.345", "Nb 3.829 2.339 -1.345", "Nb 0.008 -2.339 4.068", "Nb -0.008 -2.339 -4.068", "Nb 0.008 2.339 4.068", "Nb -0.008 2.339 -4.068"]}, "notes_on_the_results": {"doubts": ["The two farthest sites differ by 0.043 eV, or 27% of the largest energy near the fault, so the reference is that uncertain."]}, "run_times": ["r²SCAN relaxation of the perfect crystal, in the DFT code (1 atoms): 10 s on 8 vCPUs (AMD EPYC).", "a search of a boundary's structures on the learned potential PET-MAD (26 atoms): 52 s on 16 vCPUs (AMD EPYC).", "r²SCAN relaxation of a fault, with single points of it and of the perfect crystal, in the DFT code (26 atoms): 2,596 s on 16 vCPUs (Intel Xeon).", "a search of a guest's sites and forms on the learned potential PET-MAD (156 atoms): 51 s on 16 vCPUs (AMD EPYC).", "r²SCAN runs of the wide cell without a guest, in the DFT code, 2 runs (156 atoms): 370 to 1,792 s each on 16 vCPUs (AMD EPYC, AMD EPYC 9755).", "r²SCAN relaxation and single point of a guest at one site, in the DFT code, 5 runs (156 atoms): 1,461 to 1,658 s each on 32 vCPUs (AMD EPYC 9755).", "PBEsol search for the perfect crystal's volume, in the DFT code (1 atoms): 4 s on 8 vCPUs (AMD EPYC).", "PBEsol single points on r²SCAN's structures, in the DFT code, 3 runs (156 atoms): 772 to 2,280 s each on 16 vCPUs (AMD EPYC, Intel Xeon).", "RPBE search for the perfect crystal's volume, in the DFT code (1 atoms): 4 s on 8 vCPUs (AMD EPYC).", "RPBE single points on r²SCAN's structures, in the DFT code, 3 runs (156 atoms): 902 to 1,170 s each on 16 vCPUs (AMD EPYC, Intel Xeon)."]}